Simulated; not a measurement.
{"series": "Adsorption of RuO4 on NHx-ended nitrides", "what_changes": "the nitride", "about": "These values are gathered from the members' own records, and the series may have further members that aren't given here. A pair of members is compared in the methods that have both. The methods disagree on it if two put it in opposite orders, each by more than any stated margin, and it's otherwise too close to tell if one is within that margin. Signs are counted likewise. A percentage is null where the mean size is within the margin. Agreement between methods doesn't show that they're right.", "quantities": [{"quantity": "adsorption energy, in eV", "methods_and_checks": ["Plane-wave PAW DFT, with one adsorbate in a periodic slab's cell. A learned potential proposed the poses, r²SCAN+rVV10 relaxed the best, and the other functionals took its lowest structure, which they relaxed again on metals and left as it was elsewhere, so another form may be lower in them. Each value is for the lowest structure found in which the adsorbate stays whole, counted from the clean slab and the free adsorbate, and is negative for binding. A member that reacted in every start, or in effect in its lowest structure, is missing. Reactions weren't searched for and no barrier was calculated, so a member with no remark on a lower product may be only metastable too. Members can also differ in their cell, as each one's coverage shows, and unlike surfaces in their slab's thickness and in how fully they're ended."], "members": [{"member": "AlN(0001), with NH₂ on three in four of the top Al atoms and NH₃ on the rest", "note": "1.0 per nm²; no bond to the surface; its class is unchecked against measurements; its own record has a doubt", "r²SCAN+rVV10": -0.5, "rev-vdW-DF2": -0.42, "RPBE-D3": -0.54, "HSE06-D3": -0.4}, {"member": "β-Si₃N₄(0001) with 6.0 NH₂ and 6.0 NH per nm²", "note": "0.7 per nm²; no bond to the surface; its class is unchecked against measurements; its own record has a doubt", "r²SCAN+rVV10": -0.65, "rev-vdW-DF2": -0.56, "RPBE-D3": -0.7, "HSE06-D3": -0.46}, {"member": "TiN(111), with a full layer of NH in the places of the next N", "note": "1.1 per nm²; O bonded to the surface's Ti at 1.92 Å, hydrogen-bonded, with 3 Ti–N bonds of the slab opened; its class is unchecked against measurements", "r²SCAN+rVV10": -2.78, "rev-vdW-DF2": -2.09, "vdW-DF2": -3.02}, {"member": "GaN(0001), with NH₂ on three in four of the top Ga atoms and NH₃ on the rest", "note": "1.0 per nm²; no bond to the surface; its class is unchecked against measurements; its own record has a doubt", "r²SCAN+rVV10": -0.47, "rev-vdW-DF2": -0.35, "RPBE-D3": -0.46, "HSE06-D3": -0.43}, {"member": "θ-TaN(0001), with a full layer of NH in the places of the next N", "note": "1.1 per nm²; O bonded to the surface's Ta at 1.92 Å, hydrogen-bonded, with 3 Ta–N bonds of the slab opened; its class is unchecked against measurements", "r²SCAN+rVV10": -3.25, "rev-vdW-DF2": -2.29, "vdW-DF2": -3.62}], "agreement": {"margin": 0.05, "all methods": {"on_each_member's_sign": {"agree": 5, "disagree": 0}, "on_each_pair's_order": {"agree": 8, "disagree": 0, "too_close_to_tell": 2}}, "rev-vdW-DF2 against r²SCAN+rVV10": {"on_each_member's_sign": {"agree": 5, "disagree": 0}, "on_each_pair's_order": {"agree": 9, "disagree": 0, "too_close_to_tell": 1}, "mean_difference": 0.388, "mean_absolute_difference_as_percent_of_the_mean_size": 25.4, "mean_absolute_difference_in_changes_between_members_as_percent_of_their_mean_size": 30.1}, "RPBE-D3 against r²SCAN+rVV10": {"on_each_member's_sign": {"agree": 3, "disagree": 0}, "on_each_pair's_order": {"agree": 2, "disagree": 0, "too_close_to_tell": 1}, "mean_difference": -0.0267, "mean_absolute_difference_as_percent_of_the_mean_size": 6.2, "mean_absolute_difference_in_changes_between_members_as_percent_of_their_mean_size": 33.3}, "HSE06-D3 against r²SCAN+rVV10": {"on_each_member's_sign": {"agree": 3, "disagree": 0}, "on_each_pair's_order": {"agree": 1, "disagree": 0, "too_close_to_tell": 2}, "mean_difference": 0.11, "mean_absolute_difference_as_percent_of_the_mean_size": 20.4, "mean_absolute_difference_in_changes_between_members_as_percent_of_their_mean_size": 83.3}, "vdW-DF2 against r²SCAN+rVV10": {"on_each_member's_sign": {"agree": 2, "disagree": 0}, "on_each_pair's_order": {"agree": 1, "disagree": 0}, "mean_difference": -0.305, "mean_absolute_difference_as_percent_of_the_mean_size": 10.1, "mean_absolute_difference_in_changes_between_members_as_percent_of_their_mean_size": 27.7}}}]}